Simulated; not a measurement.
{"reaction": "TaClF4 + HCl → TaCl2F3 + HF", "what": "Protolysis in the gas: the Cl of HCl takes the place of F on Ta, and that leaves with its H.", "about": "One reaction of two uncharged molecules in the gas. The first is a precursor for atomic layer or chemical vapour deposition, a fragment of one or the product of its earlier exchanges, and the other a co-reactant, etchant, by-product or radical that it may meet. Such reactions run where doses overlap, and are only analogues of those on a surface. The reaction was listed by rule, so the same pair may react faster in another way, and its molecules may never have been made. Each is taken as a monomer, though some, such as BH3 and many of Al's, dimerise. Formulas show which atoms are joined, and no multiple bonds.", "method": {"program": "PySCF 2.15.1, in Gaussian basis sets with density fitting. Elements beyond Kr have scalar-relativistic core potentials, and lighter ones no relativity.", "search": "The learned potential OrbMol-v2 searched each molecule's shapes, conformers and spins. It sought the path from random guesses with the bonds half made, and by drawing the free molecules together, and followed each saddle down on both sides. Isomers of one complex are taken to interconvert freely.", "structures": "The lowest few forms of each molecule and the lowest path's saddles were relaxed in ωB97X-D3(BJ), in def2-TZVP with def2-SVP on C and H. So were that path's intermediates, and the reactants' complex and the deepest one where the potential binds them by over 34 kJ/mol, in one whole spin. That functional also gave the harmonic vibrations (by finite differences), the dipoles, the Mayer bond orders and the Hirshfeld charges, whose free atoms are spherical, spin-restricted Hartree–Fock ones.", "energies": "Single points on those structures in def2-TZVPD, with no counterpoise correction. ωB97M-V is the main method, and each molecule has the spin that is lowest in it. Open shells are unrestricted, and so is a singlet saddle, pair's complex or molecule with a partly filled d shell, where ωB97X-D3(BJ) finds that lower. Those states were tested for stability only in that functional, from which the others start. The d⁰ molecules of Cr, Ru and Os were tested too, unless a doubt says otherwise, but are taken as open shells only where all four functionals prefer that by 8 kJ/mol or more, since exact exchange favours it. Other singlet molecules are restricted and untested. r²SCAN has no exact exchange, and usually puts barriers too low. Spin–orbit coupling is left out, but for the levels of free O, OH and halogen atoms, which are from separate first-order PBE0 runs in our DFT code.", "CCSD(T)": "On restricted Hartree–Fock orbitals with a frozen core, in def2-TZVPP, plus MP2's change on going to def2-QZVPP. It isn't extrapolated to a complete basis. Transition metals' outer s and p shells, and the d shells of Ga to Br and In to I, are correlated in these valence bases with no counterpoise correction, which overbinds their saddles and complexes (by up to 26 kJ/mol, or 39%, in a few tests in MP2).", "thermal_terms": "Ideal gases at 1 bar, of rigid rotors with unscaled harmonic vibrations, each in one conformer. The entropy of modes under about 100 cm⁻¹ is damped by Grimme's formula. All the methods share these terms.", "rates": "Transition-state theory from the free reactants over each saddle, with Eckart's tunnelling. That is in series with their meeting, as hard spheres 5 Å across, and with the products' parting, by detailed balance with such a meeting (or for a single product, with its falling apart at kT/h). They're forward rates, in the limit of high pressure, with any complex in a steady state. An error of 10 kJ/mol changes one eightfold at 300 °C. The shared entropies' error can be tenfold too, and isn't in the spread."}, "known_errors": ["Against measurements on small molecules, ωB97M-V missed three of our five marks. Its reaction enthalpies are off by 7 kJ/mol on average (8%) in 27 cases with no transition metal, which passed, and by 20 (24%) in 14 with one, which missed. Its 16 rates of abstraction are off threefold on average, which passed. Its 12 other rates are off twentyfold, and their changes between like cases by 106%, which missed. The worst are its only two of transition metals: Ti(NMe2)4 with NH3 is ten million times too slow, for no known reason, and Fe(CO)4 with H2, which changes spin, 20,000 times too fast. Its 20 activation energies are off by 7 kJ/mol (42%), which missed. In that order CCSD(T), which lacks that Ti case, is off by 6%, 16%, elevenfold, eightfold and 21%. Four more cases have no calculated rate. Nearly all the rates are of silanes and germanes, and none is of Mo, W, Ru, Rh or Ir, nor of an exchange between centres, a silylation, an addition to an oxo or a transfer of O.", "In 47 random cases with a rate, most of them small, a separate search from other random starts gave one over ten times higher in 1 (2%), by 300,000 times, and over ten times lower in 2.", "DFT refines only the potential's lowest saddle for a stage, unless that fails. "], "molecules": {"TaClF4": {"spin": "singlet", "reacting_bonds": ["Ta–F 1.85 Å, order 1.08"], "charges_e": ["Ta +0.93"], "dipole_D": 0.63, "symmetry_number": 2}, "HCl": {"spin": "singlet", "reacting_bonds": ["H–Cl 1.28 Å, order 0.99"], "dipole_D": 1.26, "symmetry_number": 1}, "TaCl2F3": {"spin": "singlet", "reacting_bonds": ["Ta–Cl 2.27 Å, order 1.20"], "charges_e": ["Ta +0.83"], "dipole_D": 0.52, "symmetry_number": 2}, "HF": {"spin": "singlet", "reacting_bonds": ["H–F 0.93 Å, order 0.97"], "dipole_D": 1.9, "symmetry_number": 1}}, "reaction_enthalpy_at_298_K_kJ_mol": {"ωB97M-V": 33.8, "PW6B95-D3(BJ)": 28.0, "PBE0-D3(BJ)": 26.1, "r²SCAN-D4": 33.8, "CCSD(T)": 30.5, "range": "7.7 kJ/mol, 25% of their mean size", "signs": "agree"}, "of_which_zero_point_kJ_mol": 4.1, "reaction_entropy_at_298_K_J_mol_K": -3.0, "ωB97M-V_reaction_free_energy_at_1_bar_kJ_mol": {"100 °C": 35.0, "200 °C": 35.4, "300 °C": 35.7, "400 °C": 36.1}, "paths": [{"whole_spin": "singlet", "tries": 192, "path": "The lowest found. A lower one may exist.", "stages": [{"saddle_between": "the reactants' complex and the products' complex, by descents in DFT", "imaginary_mode_cm-1": "626i", "enthalpy_over_the_free_reactants_at_298_K_kJ_mol": {"ωB97M-V": 17.7, "PW6B95-D3(BJ)": 19.3, "PBE0-D3(BJ)": 12.9, "r²SCAN-D4": 6.1, "CCSD(T)": 18.9, "range": "13.2 kJ/mol, 88% of their mean size", "signs": "agree"}, "of_which_zero_point_kJ_mol": 0.9, "entropy_at_298_K_J_mol_K": -150.3, "parting": ["Ta–F 2.08 Å, order 0.55", "H–Cl 1.53 Å, order 0.53"], "forming": ["Ta–Cl 2.57 Å, order 0.55", "H–F 1.19 Å, order 0.39"], "charge_on_the_first_reactants_atoms_e": -0.05, "structure_Å": "Ta 0.00 0.00 0.00; Cl 2.00 -0.58 -0.89; F -0.40 -1.40 1.12; F 0.73 1.04 1.37; F -0.22 1.82 -0.99; F -1.01 -0.68 -1.42; Cl -2.18 1.23 0.60; H -1.25 1.92 -0.40"}], "lowest_complexes_found": [{"what": "the reactants' complex", "enthalpy_over_the_free_reactants_at_298_K_kJ_mol": {"ωB97M-V": -27.9, "PW6B95-D3(BJ)": -25.8, "PBE0-D3(BJ)": -23.9, "r²SCAN-D4": -28.0, "range": "4.1 kJ/mol, 16% of their mean size", "signs": "agree"}, "entropy_at_298_K_J_mol_K": -124.6, "parting": ["Ta–F 1.88 Å, order 1.00", "H–Cl 1.29 Å, order 0.95"], "forming": ["Ta–Cl 2.82 Å, order 0.27", "H–F 2.51 Å, order 0.00"], "charge_on_the_first_reactants_atoms_e": -0.22}]}], "rates": {"°C": [100, 200, 300, 400], "log10_rate_constant_cm3_per_molecule_and_s": {"ωB97M-V": [-16.7, -16.0, -15.6, -15.2], "PW6B95-D3(BJ)": [-17.0, -16.2, -15.7, -15.3], "PBE0-D3(BJ)": [-16.1, -15.5, -15.1, -14.8], "r²SCAN-D4": [-15.2, -14.8, -14.5, -14.3], "CCSD(T)": [-16.9, -16.2, -15.7, -15.3], "range": [1.8, 1.4, 1.2, 1.0]}, "ωB97M-V_log10_chance_per_collision": [-7.3, -6.7, -6.2, -5.9], "ωB97M-V_limited_at_300_°C_by": "a saddle", "ωB97M-V_tunnelling_factor_at_the_highest_saddle": [1.0, 1.0, 1.0, 1.0]}, "run_times": ["search over shapes, conformers and spins, with the learned potential OrbMol-v2, 4 runs (2 to 6 atoms): 10 to 25 s each on 4 vCPUs (AMD EPYC).", "ωB97X-D3(BJ) relaxations and vibrations, and single points in four functionals, in PySCF, 2 runs (6 atoms): 346 to 489 s each on 8 vCPUs (AMD EPYC).", "ωB97X-D3(BJ) relaxations and vibrations, and single points in four functionals, in PySCF, 2 runs (2 atoms): 8 to 10 s each on 4 vCPUs (AMD EPYC).", "search for a reaction's path, with the learned potential OrbMol-v2, 2 runs (8 atoms): 160 to 253 s each on 16 vCPUs (AMD EPYC).", "ωB97X-D3(BJ) saddle search and vibrations, and single points in four functionals, in PySCF (8 atoms): 911 s on 8 vCPUs (AMD EPYC).", "ωB97X-D3(BJ) relaxation of a complex, its vibrations, and single points in four functionals, in PySCF (8 atoms): 597 s on 8 vCPUs (AMD EPYC).", "CCSD(T) in a triple-zeta basis, and MP2 in that and a quadruple-zeta one, in PySCF (8 atoms): 1,158 s on 16 vCPUs (Intel Xeon).", "CCSD(T) in a triple-zeta basis, and MP2 in that and a quadruple-zeta one, in PySCF, 2 runs (6 atoms): 547 to 630 s each on 8 vCPUs (AMD EPYC).", "CCSD(T) in a triple-zeta basis, and MP2 in that and a quadruple-zeta one, in PySCF, 2 runs (2 atoms): 4 s each on 4 vCPUs (AMD EPYC)."]}